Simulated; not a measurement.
{"formula": "AlTa3(PO4)6", "space_group": "R3", "property": "lattice thermal conductivity", "of": {"temperature_K": 300}, "method": {"name": "the phonons' Boltzmann equation with three-phonon, four-phonon and isotope scattering, and wave-like tunnelling between branches, on forces from r²SCAN", "program": "The DFT code, and phono3py 4.13, with our own scripts for the force constants, the four-phonon rates and the isotopes' scattering", "known_error": "In our test of r²SCAN near 300 K on 44 crystals that are bonded in three dimensions, it lay typically 13% above single crystals' measured values and 50% above polycrystals', and one in ten was off by a factor of 2. Our first tests had four-phonon rates from the quartic constants alone. With this record's method, on r²SCAN's or r²SCAN+rVV10's forces from the DFT code, 68 crystals' conductivities near 300 K lay a median of 12% above their measured values, and missed them by a factor of 1.3 on average. Most of those have no molecular ion."}, "notes": ["The crystal is taken as perfectly ordered, and any mixing of its elements on one kind of site, as in a solid solution, would usually lower the conductivity, and greatly if their masses differ widely.", "The conductivity is a mean over directions, for the perfect lattice as it is at 0 K, whether or not that survives to this temperature.", "The force constants were fitted to the forces in 92 randomly displaced supercells, with Born charges found by perturbation theory with r²SCAN.", "The strongest bonds set the cubic forces' share, which says little of a loosely held atom.", "The carriers' medians are weighted by the heat that each mode carries, and that of the free path needn't be the product of the other two. These medians follow whichever modes still carry the heat, so more scattering can raise them.", "Branches are counted from the lowest at each wavevector.", "The phonons' mesh has 225 wavevectors, and a listed mode's share of the heat is that of all its equivalent wavevectors together. The modes nearest Γ also stand for the longer waves that the mesh misses, so their shares, and those of the lowest frequencies, depend on the mesh.", "Tunnelling between branches is in the conductivity, and is left out of the shares of the heat and of the medians.", "An element's sites are numbered in the order in which the structure lists them.", "Wavevectors q are in the reciprocal axes of the conventional cell.", "The values leave out spin–orbit coupling.", "The remaining notes are on the crystal's structure and ground state.", "In a wide-gap oxide of Ti, V, Nb, Ta, Mo or W, the gap in r²SCAN is typically 0 to 15% below the measured edge of absorption, by our tests."], "values": {"conductivity_W_per_m_K": 1.6, "conductivity_by_axis_W_per_m_K": {"a": 1.8, "b": 1.8, "c": 1.3}, "isotopically_pure_conductivity_W_per_m_K": 1.6, "conductivity_in_100_nm_grains_W_per_m_K": 1.4, "conductivity_by_axis_within_one_100_nm_grain_W_per_m_K": {"a": 1.5, "b": 1.5, "c": 1.2}, "frequency_below_which_heat_is_carried_in_100_nm_grains_cm-1": {"50%": 65, "90%": 216}, "percent_of_heat_by_the_lowest_three_branches_in_100_nm_grains": 50, "lattice_thermal_diffusivity_mm2_per_s": 0.85, "isochoric_heat_capacity_MJ_per_m3_K": 1.91, "heat_carriers": {"median_free_path_nm": null, "median_speed_km_per_s": 3.0, "median_lifetime_ps": null, "percent_of_heat_capacity_that_carries_half_the_heat": null}, "frequency_below_which_heat_is_carried_cm-1": {"50%": 53, "90%": 195}, "percent_of_heat_by_frequency_cm-1": {"0 to 50": 49, "50 to 100": 24, "100 to 150": 14, "150 to 200": 3, "200 to 250": 4, "250 to 300": 1, "over 300": 5}, "percent_of_heat_by_branch": {"1": 27, "2": 26, "3": 5, "4": 3, "5": 4, "6": 6, "7 to 102": 30}, "modes_that_carry_the_most_heat": [{"branch": 2, "at": "q = (1/5, 0, 0)", "equivalent_wavevectors": 6, "frequency_cm-1": 36, "speed_km_per_s": 3.9, "lifetime_ps": null, "percent_of_heat": null}, {"branch": 1, "at": "q = (0, 1/5, 1/3)", "equivalent_wavevectors": 6, "frequency_cm-1": 32, "speed_km_per_s": 3.8, "lifetime_ps": null, "percent_of_heat": null}, {"branch": 2, "at": "q = (0, 1/5, 1/3)", "equivalent_wavevectors": 6, "frequency_cm-1": 37, "speed_km_per_s": 3.3, "lifetime_ps": null, "percent_of_heat": null}, {"branch": 1, "at": "q = (1/5, 0, 0)", "equivalent_wavevectors": 6, "frequency_cm-1": 34, "speed_km_per_s": 3.7, "lifetime_ps": null, "percent_of_heat": null}, {"branch": 1, "at": "q = (1/5, 0, 1/3)", "equivalent_wavevectors": 6, "frequency_cm-1": 35, "speed_km_per_s": 3.7, "lifetime_ps": null, "percent_of_heat": null}, {"branch": 2, "at": "q = (1/5, 0, 1/3)", "equivalent_wavevectors": 6, "frequency_cm-1": 42, "speed_km_per_s": 3.5, "lifetime_ps": null, "percent_of_heat": null}, {"branch": 2, "at": "q = (0, 0, 1/3)", "equivalent_wavevectors": 2, "frequency_cm-1": 20, "speed_km_per_s": 4.0, "lifetime_ps": null, "percent_of_heat": null}, {"branch": 1, "at": "q = (0, 0, 1/3)", "equivalent_wavevectors": 2, "frequency_cm-1": 20, "speed_km_per_s": 3.9, "lifetime_ps": null, "percent_of_heat": null}], "heat_capacity_weighted_anharmonic_linewidth_percent_of_frequency": 2.6, "cubic_forces_at_classical_thermal_displacements_percent_of_harmonic": 13, "four_phonon_percent_of_heat_carrying_phonons_scattering": 12, "tunnelling_percent_of_conductivity": 34}, "structure": {"cell": {"a": 8.584, "c": 22.076}, "sites": [["Al", "3a", 0, 0, 0.0004], ["Ta", "3a", 0, 0, 0.2169], ["Ta", "3a", 0, 0, 0.4994], ["Ta", "3a", 0, 0, 0.7151], ["P", "9b", 0.0045, 0.7272, 0.1042], ["P", "9b", 0.0144, 0.296, 0.6083], ["O", "9b", 0.0183, 0.1975, 0.265], ["O", "9b", 0.0324, 0.2005, 0.5517], ["O", "9b", 0.0357, 0.8303, 0.7633], ["O", "9b", 0.0415, 0.844, 0.0501], ["O", "9b", 0.1641, 0.6927, 0.8294], ["O", "9b", 0.1668, 0.4674, 0.329], ["O", "9b", 0.1645, 0.6966, 0.1156], ["O", "9b", 0.1799, 0.4722, 0.6177]], "relaxed_in": "r²SCAN", "starting_structure": "a guess, made by putting other elements into another crystal's structure, and relaxing or resizing it with learned potentials"}, "ground_state": {"method": "r²SCAN", "program": "dft", "energy_above_hull_meV_per_atom": 0, "magnetic_order": "none"}, "notes_on_the_results": {"notes": ["The isotopes' scattering is by Tamura's formula, with each atom's density of modes from our own sum over 9,803 wavevectors, in place of phono3py's widths.", "The four-phonon rates are our own sum of the golden rule. Beside the quartic constants, their amplitude has the cubic ones in second order, which cancel much of the quartic term where stiff bonds swing.", "Resonances, which the three-phonon rates already count, are subtracted from the four-phonon ones, and a rate that then falls below zero is set to zero.", "The mean conductivity may not be converged, since in the relaxation-time approximation it changes by 17% between a coarser mesh of phonons and this one.", "The conductivity along c may not be converged, since the mesh of phonons has no more wavevectors along c than the coarser one that checks it.", "The values along a and b are rough, since in the relaxation-time approximation they change by 31% between a coarser mesh of phonons and this one.", "In a piezoelectric crystal single modes' lifetimes are sensitive to the dynamical quadrupoles, which are left out. So the listed modes have no lifetimes or shares of the heat, and only the speed is given for the carriers.", "The conductivity would be 10% higher without four-phonon scattering, and unchanged in the relaxation-time approximation.", "Our own correction for the longest sound waves, which phono3py's mesh samples poorly, gives 10% of the conductivity.", "The grains' walls are taken to scatter every phonon. The conductivity in grains includes 0.55 W/(m K) of tunnelling, which was calculated again with the walls' scattering added to the modes' widths. The values by axis within one grain include tunnelling.", "Tunnelling isn't calculated again for the mean values without four-phonon scattering and with one isotope of each element, but is held at 0.55 W/(m K).", "By the fitted force constants, the lowest optical mode at Γ is 52 cm⁻¹, with 85% of its kinetic energy on O (17% on O4 and 16% on O6) and 11% on Ta; and the lowest mode of the waves that double the cell, at q = (1/2, 0, 1/2), is 32 cm⁻¹, with 66% of its kinetic energy on O (13% on O4 and 12% on O3), 19% on Ta and 15% on P (10% on P1). Under 40 cm⁻¹ the fit can be off by tens of cm⁻¹, and can hide a weak instability. A mode can be low because its atoms are heavy, so these shares needn't show which atom is held most loosely.", "A separate calculation of its harmonic spectrum, by frozen waves, found no imaginary mode at its own wavevectors."]}, "run_times": {"this_property": ["Drawing of randomly displaced supercells: 10 s on 4 vCPUs (Intel Xeon).", "r²SCAN single point, 96 runs: from 6 s (102 atoms, 2 k-points) to 91 s (170 atoms, 4 k-points) on 16 vCPUs, summing to 29 min.", "r²SCAN DFPT permittivity and Born charges with their ground state (34 atoms, 25 k-points, further k-points of its own for the field's response): 27 s on 16 vCPUs (AMD EPYC).", "phono3py and our own script, phonon Boltzmann transport with three-phonon scattering and randomly sampled four-phonon processes, after a fit of force constants to given forces (34 atoms, 225 three-phonon q-points): 20 min on 16 vCPUs (AMD EPYC).", "Together these used 13 vCPU-hours."]}}